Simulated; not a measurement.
{"series": "The Σ3 (771)/(113)[1-10] asymmetric tilt boundary in diamond crystals", "what_changes": "the crystal", "about": "These values are gathered from the members' own records, and the series may have further members that aren't given here. A pair of members is compared in the methods that have both. The methods disagree on it if two put it in opposite orders, each by more than any stated margin, and it's otherwise too close to tell if one is within that margin. Signs are counted likewise. A percentage is null where the mean size is within the margin. Agreement between methods doesn't show that they're right.", "quantities": [{"quantity": "the boundary's energy, in J/m²", "methods_and_checks": ["DFT at 0 K in the DFT code, on the lowest form that a search with potentials found, but for any that was set aside. r²SCAN relaxed it, and HSE06 and PBEsol are single points, scaled to their own bulk volumes. The parted faces keep the boundary's repeat, with no larger reconstruction, and may keep part of the boundary. A larger repeat or a further search may find a weaker cut. Our energies of semiconductors' boundaries have no lab check, as we found no usable measurement in Si or Ge."], "members": [{"member": "C", "note": "Few or none of the search's random starts led straight to this form, so a lower one may well exist. The grains are distorted even in their middles (an atom's neighbours lie up to 0.18 Å from their places), so the two boundaries interact. ", "r²SCAN": 2.228, "HSE06": 2.326, "PBEsol": 2.133}, {"member": "Ge", "note": "Few or none of the search's random starts led straight to this form, so a lower one may well exist.", "r²SCAN": 0.348, "HSE06": 0.352, "PBEsol": 0.281}, {"member": "Si", "r²SCAN": 0.395, "HSE06": 0.404, "PBEsol": 0.311}], "agreement": {"margin": 0.02, "all methods": {"on_each_member's_sign": {"agree": 3, "disagree": 0}, "on_each_pair's_order": {"agree": 3, "disagree": 0}}, "HSE06 against r²SCAN": {"on_each_member's_sign": {"agree": 3, "disagree": 0}, "on_each_pair's_order": {"agree": 3, "disagree": 0}, "mean_difference": 0.037, "mean_absolute_difference_as_percent_of_the_mean_size": 3.7, "mean_absolute_difference_in_changes_between_members_as_percent_of_their_mean_size": 5.0}, "PBEsol against r²SCAN": {"on_each_member's_sign": {"agree": 3, "disagree": 0}, "on_each_pair's_order": {"agree": 3, "disagree": 0}, "mean_difference": -0.082, "mean_absolute_difference_as_percent_of_the_mean_size": 8.3, "mean_absolute_difference_in_changes_between_members_as_percent_of_their_mean_size": 1.5}}}, {"quantity": "the work of separation, in J/m²", "methods_and_checks": ["DFT at 0 K in the DFT code, on the lowest form that a search with potentials found, but for any that was set aside. r²SCAN relaxed it, and HSE06 and PBEsol are single points, scaled to their own bulk volumes. The parted faces keep the boundary's repeat, with no larger reconstruction, and may keep part of the boundary. A larger repeat or a further search may find a weaker cut. Our energies of semiconductors' boundaries have no lab check, as we found no usable measurement in Si or Ge."], "members": [{"member": "C", "note": "Few or none of the search's random starts led straight to this form, so a lower one may well exist. The grains are distorted even in their middles (an atom's neighbours lie up to 0.18 Å from their places), so the two boundaries interact. ", "r²SCAN": 8.51, "HSE06": 8.98, "PBEsol": 8.71}, {"member": "Ge", "note": "Few or none of the search's random starts led straight to this form, so a lower one may well exist.", "r²SCAN": 2.12, "HSE06": 2.05, "PBEsol": 1.91}, {"member": "Si", "r²SCAN": 2.91, "HSE06": 2.9, "PBEsol": 2.69}], "agreement": {"margin": 0.04, "all methods": {"on_each_member's_sign": {"agree": 3, "disagree": 0}, "on_each_pair's_order": {"agree": 3, "disagree": 0}}, "HSE06 against r²SCAN": {"on_each_member's_sign": {"agree": 3, "disagree": 0}, "on_each_pair's_order": {"agree": 3, "disagree": 0}, "mean_difference": 0.13, "mean_absolute_difference_as_percent_of_the_mean_size": 4.1, "mean_absolute_difference_in_changes_between_members_as_percent_of_their_mean_size": 8.5}, "PBEsol against r²SCAN": {"on_each_member's_sign": {"agree": 3, "disagree": 0}, "on_each_pair's_order": {"agree": 3, "disagree": 0}, "mean_difference": -0.0767, "mean_absolute_difference_as_percent_of_the_mean_size": 4.7, "mean_absolute_difference_in_changes_between_members_as_percent_of_their_mean_size": 6.6}}}, {"quantity": "the excess volume, in Å³/Å²", "methods_and_checks": ["DFT at 0 K in the DFT code, on the lowest form that a search with potentials found, but for any that was set aside. r²SCAN relaxed it, and HSE06 and PBEsol are single points, scaled to their own bulk volumes. The parted faces keep the boundary's repeat, with no larger reconstruction, and may keep part of the boundary. A larger repeat or a further search may find a weaker cut. Our energies of semiconductors' boundaries have no lab check, as we found no usable measurement in Si or Ge."], "members": [{"member": "C", "note": "Few or none of the search's random starts led straight to this form, so a lower one may well exist. The grains are distorted even in their middles (an atom's neighbours lie up to 0.18 Å from their places), so the two boundaries interact. ", "r²SCAN": 0.16}, {"member": "Ge", "note": "Few or none of the search's random starts led straight to this form, so a lower one may well exist.", "r²SCAN": 0.05}, {"member": "Si", "r²SCAN": 0.04}]}]}